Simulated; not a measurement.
{"series": "The ideal strength of WC-type crystals in tension along [2 -1 -1 3]", "what_changes": "the crystal", "about": "These values are gathered from the members' own records, and the series may have further members that aren't given here. A pair of members is compared in the methods that have both. The methods disagree on it if two put it in opposite orders, each by more than any stated margin, and it's otherwise too close to tell if one is within that margin. Signs are counted likewise. A percentage is null where the mean size is within the margin. Agreement between methods doesn't show that they're right.", "quantities": [{"quantity": "the peak stress, in GPa", "methods_and_checks": ["The ideal strength is the first peak of the true stress against the engineering strain, along a path that keeps the cell's periodicity and the symmetry that the load leaves. It is an upper bound for a crystal with no defects, and real ones usually fail far below it. Each functional followed its own path in VASP 6.6.1 (a patched build). On the cases calculated so far, the main method missed its check against published measurements, most of them taken from abstracts or at second hand: the limit in tension should be at least the strength of the best whiskers, nanowires and sheets, and was 2.4 times that at the median of 31 axes. But it was over 10% below in 5, mostly fcc metals along [1 1 0], whose measurements are themselves doubtful. Over all, the order was right in 84% of the pairs whose measurements differ by over 30%."], "members": [{"member": "WC-type TaN", "note": "In r²SCAN the path becomes unstable at very roughly 13.1% strain and 46.0 GPa, which is 94% of its highest stress, by a long elastic wave that runs along about (1, 0, 0) in x, y and z and moves the atoms along (0, -0.2, -1). The tests place it only between 45.4 and 48.0 GPa. Beyond that the crystal would leave this path. It may fail there, or turn into a less symmetric form that carries more, which wasn't followed.", "r2SCAN": 48.8, "PBEsol": 48.8, "RPBE": 42.2}, {"member": "WC-type WC", "note": "In r²SCAN the path becomes unstable at very roughly 13.2% strain and 57.3 GPa, which is 95% of its highest stress, by a long elastic wave that runs along about (1, 0, 0) in x, y and z and moves the atoms along (0, -0.3, -1). The tests place it only between 56.5 and 59.7 GPa. Beyond that the crystal would leave this path. It may fail there, or turn into a less symmetric form that carries more, which wasn't followed.", "r2SCAN": 60.3, "PBEsol": 61.6, "RPBE": 54.8}], "agreement": {"margin": 0.2, "all methods": {"on_each_member's_sign": {"agree": 2, "disagree": 0}, "on_each_pair's_order": {"agree": 1, "disagree": 0}}, "PBEsol against r2SCAN": {"on_each_member's_sign": {"agree": 2, "disagree": 0}, "on_each_pair's_order": {"agree": 1, "disagree": 0}, "mean_difference": 0.65, "mean_absolute_difference_as_percent_of_the_mean_size": 1.2, "mean_absolute_difference_in_changes_between_members_as_percent_of_their_mean_size": 11.3}, "RPBE against r2SCAN": {"on_each_member's_sign": {"agree": 2, "disagree": 0}, "on_each_pair's_order": {"agree": 1, "disagree": 0}, "mean_difference": -6.05, "mean_absolute_difference_as_percent_of_the_mean_size": 11.1, "mean_absolute_difference_in_changes_between_members_as_percent_of_their_mean_size": 9.6}}}, {"quantity": "the strain at the peak, in per cent", "methods_and_checks": ["The ideal strength is the first peak of the true stress against the engineering strain, along a path that keeps the cell's periodicity and the symmetry that the load leaves. It is an upper bound for a crystal with no defects, and real ones usually fail far below it. Each functional followed its own path in VASP 6.6.1 (a patched build). On the cases calculated so far, the main method missed its check against published measurements, most of them taken from abstracts or at second hand: the limit in tension should be at least the strength of the best whiskers, nanowires and sheets, and was 2.4 times that at the median of 31 axes. But it was over 10% below in 5, mostly fcc metals along [1 1 0], whose measurements are themselves doubtful. Over all, the order was right in 84% of the pairs whose measurements differ by over 30%."], "members": [{"member": "WC-type TaN", "note": "In r²SCAN the path becomes unstable at very roughly 13.1% strain and 46.0 GPa, which is 94% of its highest stress, by a long elastic wave that runs along about (1, 0, 0) in x, y and z and moves the atoms along (0, -0.2, -1). The tests place it only between 45.4 and 48.0 GPa. Beyond that the crystal would leave this path. It may fail there, or turn into a less symmetric form that carries more, which wasn't followed.", "r2SCAN": 17.5, "PBEsol": 17.5, "RPBE": 17.5}, {"member": "WC-type WC", "note": "In r²SCAN the path becomes unstable at very roughly 13.2% strain and 57.3 GPa, which is 95% of its highest stress, by a long elastic wave that runs along about (1, 0, 0) in x, y and z and moves the atoms along (0, -0.3, -1). The tests place it only between 56.5 and 59.7 GPa. Beyond that the crystal would leave this path. It may fail there, or turn into a less symmetric form that carries more, which wasn't followed.", "r2SCAN": 17.5, "PBEsol": 17.5, "RPBE": 17.5}], "agreement": {"margin": 2.0, "all methods": {"on_each_member's_sign": {"agree": 2, "disagree": 0}, "on_each_pair's_order": {"agree": 0, "disagree": 0, "too_close_to_tell": 1}}, "PBEsol against r2SCAN": {"on_each_member's_sign": {"agree": 2, "disagree": 0}, "on_each_pair's_order": {"agree": 0, "disagree": 0, "too_close_to_tell": 1}, "mean_difference": 0.0, "mean_absolute_difference_as_percent_of_the_mean_size": 0.0, "mean_absolute_difference_in_changes_between_members_as_percent_of_their_mean_size": null}, "RPBE against r2SCAN": {"on_each_member's_sign": {"agree": 2, "disagree": 0}, "on_each_pair's_order": {"agree": 0, "disagree": 0, "too_close_to_tell": 1}, "mean_difference": 0.0, "mean_absolute_difference_as_percent_of_the_mean_size": 0.0, "mean_absolute_difference_in_changes_between_members_as_percent_of_their_mean_size": null}}}]}